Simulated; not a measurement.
{"reaction": "Al(CH3)2Cl + CH3C(O)OH → Al(CH3C(O)O)(CH3)Cl + CH4", "what": "Protolysis in the gas: the CH3C(O)O of CH3C(O)OH takes the place of CH3 on Al, and that leaves with its H.", "abbreviations": {"CH3C(O)O": "acetate"}, "about": "One reaction of two uncharged molecules in the gas. The first is a precursor for atomic layer or chemical vapour deposition, a fragment of one or the product of its earlier exchanges, and the other a co-reactant, etchant, by-product or radical that it may meet. Such reactions run where doses overlap, and are only analogues of those on a surface. The reaction was listed by rule, so the same pair may react faster in another way, and its molecules may never have been made. Each is taken as a monomer, though some, such as BH3 and many of Al's, dimerise. Formulas show which atoms are joined, and no multiple bonds.", "method": {"program": "PySCF 2.15.1, in Gaussian basis sets with density fitting. Elements beyond Kr have scalar-relativistic core potentials, and lighter ones no relativity.", "search": "The learned potential OrbMol-v2 searched each molecule's shapes, conformers and spins. It sought the path from random guesses with the bonds half made, and by drawing the free molecules together, and followed each saddle down on both sides. Isomers of one complex are taken to interconvert freely.", "structures": "The lowest few forms of each molecule and the lowest path's saddles were relaxed in ωB97X-D3(BJ), in def2-TZVP with def2-SVP on C and H. So were that path's intermediates, and the reactants' complex and the deepest one where the potential binds them by over 34 kJ/mol, in one whole spin. That functional also gave the harmonic vibrations (by finite differences), the dipoles, the Mayer bond orders and the Hirshfeld charges, whose free atoms are spherical, spin-restricted Hartree–Fock ones.", "energies": "Single points on those structures in def2-TZVPD, with no counterpoise correction. ωB97M-V is the main method, and each molecule has the spin that is lowest in it. Open shells are unrestricted, and so is a singlet saddle, pair's complex or molecule with a partly filled d shell, where ωB97X-D3(BJ) finds that lower. Those states were tested for stability only in that functional, from which the others start. The d⁰ molecules of Cr, Ru and Os were tested too, unless a doubt says otherwise, but are taken as open shells only where all four functionals prefer that by 8 kJ/mol or more, since exact exchange favours it. Other singlet molecules are restricted and untested. r²SCAN has no exact exchange, and usually puts barriers too low. Spin–orbit coupling is left out, but for the levels of free O, OH and halogen atoms, which are from separate first-order PBE0 runs in our DFT code.", "CCSD(T)": "On restricted Hartree–Fock orbitals with a frozen core, in def2-TZVPP, plus MP2's change on going to def2-QZVPP. It isn't extrapolated to a complete basis. Transition metals' outer s and p shells, and the d shells of Ga to Br and In to I, are correlated in these valence bases with no counterpoise correction, which overbinds their saddles and complexes (by up to 26 kJ/mol, or 39%, in a few tests in MP2).", "thermal_terms": "Ideal gases at 1 bar, of rigid rotors with unscaled harmonic vibrations, each in one conformer. The entropy of modes under about 100 cm⁻¹ is damped by Grimme's formula. All the methods share these terms.", "rates": "Transition-state theory from the free reactants over each saddle, with Eckart's tunnelling. That is in series with their meeting, as hard spheres 5 Å across, and with the products' parting, by detailed balance with such a meeting (or for a single product, with its falling apart at kT/h). They're forward rates, in the limit of high pressure, with any complex in a steady state. An error of 10 kJ/mol changes one eightfold at 300 °C. The shared entropies' error can be tenfold too, and isn't in the spread."}, "known_errors": ["Against measurements on small molecules, ωB97M-V missed three of our five marks. Its reaction enthalpies are off by 7 kJ/mol on average (8%) in 27 cases with no transition metal, which passed, and by 20 (24%) in 14 with one, which missed. Its 16 rates of abstraction are off threefold on average, which passed. Its 12 other rates are off twentyfold, and their changes between like cases by 106%, which missed. The worst are its only two of transition metals: Ti(NMe2)4 with NH3 is ten million times too slow, for no known reason, and Fe(CO)4 with H2, which changes spin, 20,000 times too fast. Its 20 activation energies are off by 7 kJ/mol (42%), which missed. In that order CCSD(T), which lacks that Ti case, is off by 6%, 16%, elevenfold, eightfold and 21%. Four more cases have no calculated rate. Nearly all the rates are of silanes and germanes, and none is of Mo, W, Ru, Rh or Ir, nor of an exchange between centres, a silylation, an addition to an oxo or a transfer of O.", "In 47 random cases with a rate, most of them small, a separate search from other random starts gave one over ten times higher in 1 (2%), by 300,000 times, and over ten times lower in 2.", "DFT refines only the potential's lowest saddle for a stage, unless that fails. "], "molecules": {"Al(CH3)2Cl": {"spin": "singlet", "reacting_bonds": ["Al–C 1.94 Å, order 1.10"], "charges_e": ["Al +0.58"], "dipole_D": 2.18, "symmetry_number": 2}, "CH3C(O)OH": {"spin": "singlet", "reacting_bonds": ["H–O 0.97 Å, order 0.95"], "dipole_D": 1.77, "symmetry_number": 1}, "Al(CH3C(O)O)(CH3)Cl": {"spin": "singlet", "reacting_bonds": ["Al–O 1.90 Å, order 0.65; summed over that group's 2 donor atoms, 1.29"], "charges_e": ["Al +0.53"], "dipole_D": 3.88, "symmetry_number": 1}, "CH4": {"spin": "singlet", "reacting_bonds": ["H–C 1.10 Å, order 1.00"], "dipole_D": 0.0, "symmetry_number": 12}}, "reaction_enthalpy_at_298_K_kJ_mol": {"ωB97M-V": -213.8, "PW6B95-D3(BJ)": -217.3, "PBE0-D3(BJ)": -208.0, "r²SCAN-D4": -219.8, "CCSD(T)": -217.9, "range": "11.8 kJ/mol, 5% of their mean size", "signs": "agree"}, "of_which_zero_point_kJ_mol": 0.8, "reaction_entropy_at_298_K_J_mol_K": -49.8, "ωB97M-V_reaction_free_energy_at_1_bar_kJ_mol": {"100 °C": -195.3, "200 °C": -190.4, "300 °C": -185.5, "400 °C": -180.5}, "paths": [{"whole_spin": "singlet", "tries": 64, "path": "The lowest found. A lower one may exist.", "stages": [{"saddle_between": "the reactants' complex and the products' complex, by descents on the potential, whose saddle is like this one", "imaginary_mode_cm-1": "1143i", "enthalpy_over_the_free_reactants_at_298_K_kJ_mol": {"ωB97M-V": -83.5, "PW6B95-D3(BJ)": -82.3, "PBE0-D3(BJ)": -92.7, "r²SCAN-D4": -103.6, "CCSD(T)": -80.8, "range": "22.8 kJ/mol, 26% of their mean size", "signs": "agree"}, "of_which_zero_point_kJ_mol": -3.2, "entropy_at_298_K_J_mol_K": -189.7, "parting": ["Al–C 2.08 Å, order 0.70", "H–O 1.21 Å, order 0.48"], "forming": ["Al–O 1.85 Å, order 0.69", "H–C 1.44 Å, order 0.42"], "charge_on_the_first_reactants_atoms_e": -0.06, "structure_Å": "Al 0.00 0.00 0.00; C 1.51 -0.09 1.21; H 1.52 -1.03 1.78; H 1.49 0.74 1.94; H 2.48 -0.02 0.67; C 0.16 -1.54 -1.40; H -0.05 -2.16 -0.51; H 1.22 -1.67 -1.65; H -0.44 -2.03 -2.18; Cl -1.99 -0.10 0.76; C -0.58 2.93 -2.83; H -1.50 3.38 -2.42; H 0.25 3.60 -2.58; H -0.69 2.81 -3.91; C -0.39 1.60 -2.16; O 0.04 1.58 -0.96; O -0.67 0.54 -2.79; H -0.36 -0.38 -2.07"}], "lowest_complexes_found": [{"what": "the reactants' complex", "enthalpy_over_the_free_reactants_at_298_K_kJ_mol": {"ωB97M-V": -121.6, "PW6B95-D3(BJ)": -119.4, "PBE0-D3(BJ)": -124.2, "r²SCAN-D4": -128.5, "range": "9.1 kJ/mol, 7% of their mean size", "signs": "agree"}, "entropy_at_298_K_J_mol_K": -175.4, "parting": ["Al–C 1.95 Å, order 1.08", "H–O 1.01 Å, order 0.84"], "forming": ["Al–O 1.92 Å, order 0.53", "H–C 4.12 Å, order 0.00"], "other_bonds_between_the_two": ["Cl–H 1.99 Å, order 0.20"], "charge_on_the_first_reactants_atoms_e": -0.22}]}], "rates": {"°C": [100, 200, 300, 400], "log10_rate_constant_cm3_per_molecule_and_s": {"ωB97M-V": [-9.4, -9.4, -9.4, -9.6], "PW6B95-D3(BJ)": [-9.4, -9.4, -9.4, -9.7], "PBE0-D3(BJ)": [-9.4, -9.4, -9.4, -9.4], "r²SCAN-D4": [-9.4, -9.4, -9.3, -9.3], "CCSD(T)": [-9.4, -9.4, -9.4, -9.8], "range": [0.0, 0.0, 0.1, 0.5]}, "ωB97M-V_log10_chance_per_collision": [0.0, 0.0, 0.0, -0.3], "ωB97M-V_limited_at_300_°C_by": "the reactants' meeting, so this is only a ceiling, and the need to line up can make the real rate far lower", "ωB97M-V_tunnelling_factor_at_the_highest_saddle": [1.0, 1.0, 1.0, 1.0]}, "doubts": ["Some of these results are doubtful; see the notes after them."], "notes_on_the_results": {"doubts": ["Its highest saddle lies below the free reactants in electronic energy, where transition-state theory overstates the rate. No barrier was sought on the way into the complex before it."]}, "run_times": ["search over shapes, conformers and spins, with the learned potential OrbMol-v2, 4 runs (5 to 13 atoms): 9 to 36 s each on 4 vCPUs (AMD EPYC, Intel Xeon).", "ωB97X-D3(BJ) relaxations and vibrations, and single points in four functionals, in PySCF, 3 runs (5 to 10 atoms): 15 to 142 s each on 4 vCPUs (AMD EPYC).", "ωB97X-D3(BJ) relaxations and vibrations, and single points in four functionals, in PySCF (13 atoms): 608 s on 8 vCPUs (AMD EPYC).", "search for a reaction's path, with the learned potential OrbMol-v2 (18 atoms): 403 s on 16 vCPUs (AMD EPYC).", "ωB97X-D3(BJ) saddle search and vibrations, and single points in four functionals, in PySCF (18 atoms): 803 s on 8 vCPUs (AMD EPYC).", "ωB97X-D3(BJ) relaxation of a complex, its vibrations, and single points in four functionals, in PySCF (18 atoms): 964 s on 8 vCPUs (AMD EPYC).", "CCSD(T) in a triple-zeta basis, and MP2 in that and a quadruple-zeta one, in PySCF (18 atoms): 2,181 s on 32 vCPUs (AMD EPYC).", "CCSD(T) in a triple-zeta basis, and MP2 in that and a quadruple-zeta one, in PySCF, 2 runs (8 to 10 atoms): 94 to 167 s each on 8 vCPUs (AMD EPYC).", "CCSD(T) in a triple-zeta basis, and MP2 in that and a quadruple-zeta one, in PySCF (13 atoms): 1,614 s on 16 vCPUs (AMD EPYC).", "CCSD(T) in a triple-zeta basis, and MP2 in that and a quadruple-zeta one, in PySCF (5 atoms): 7 s on 4 vCPUs (AMD EPYC)."]}